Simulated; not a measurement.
{"material": "Cmcm Fe₃Al₂Si₄(001) on I4/mmm Ba₂PbO₄(112)", "family": "metals on semiconductors and insulators", "design": {"substrate": "Ba2PbO4", "film": "Fe3Al2Si4", "fit": 1}, "method": "One abrupt interface between two stoichiometric slabs in vacuum, at 0 K, with the film strained to the substrate. Indices are on the axes of each space group's standard setting. Each crystal was relaxed beforehand in r²SCAN+rVV10 in VASP. The learned potential PET-MAD ranked its faces and endings, and with D3 chose the arrangement, and but for magnetic metals and some other magnets set the film's thinning and inner displacements and each slab's far face, which DFT holds as they are. r²SCAN+rVV10 in our DFT code (PAW, 480 eV, dipole correction) relaxed up to 6 Å on each side of the interface, and the same atoms of each slab alone, for up to three pairs of endings. The values are those of the pair with the highest work of separation less the cost of its two cuts, which is the potential's less what the bare slabs gain in DFT. Band edges are those of the unstrained bulk crystals in HSE06, plus any spin–orbit shift from r²SCAN in VASP, lined up by the atoms' potentials in each slab's middle, and followed to the interface along any field there.", "check_against_measurements": {"summary": "The barriers were compared with published measurements on 249 pairs, whatever face was measured and with a pair's two barriers related by its measured gap, and were 0.45 eV off for electrons and 0.53 for holes (root mean square), with the largest misses on wide gaps. Their differences between two substrates under one metal beat predicting none, though for electrons only narrowly without the gaps of over 5 eV, but those between two metals on one substrate didn't: they were 0.44 eV off against 0.38, though 70% of those measured at 0.2 eV or more had the right sign. The works were compared with those of 62 pairs, mostly from liquid drops on ceramics or glass and then raised by 28% (the median by which the solid metals' calculated surface energies exceed their liquids' measured surface tensions), and were 0.76 J/m² too high on average, most of all on nitrides, SiC and diamond, and their differences were worse than predicting none (1.04 against 0.54 J/m²). The dipole is unchecked. Where two metals' barriers were calculated to differ by 0.65 eV or more, the measured difference was typically a third of that, so a ranking of metals is the calculation's, and may not hold in real contacts. The 25 electron barriers that were calculated at 0.6 eV or less, with 1.5 eV or more for holes, were 0.5 eV too low on average. About a fifth of the library was added after this comparison: most of its magnets, ordered alloys and semimetals, every crystal of over 24 atoms, and those with Pr, Nd or a noble gas. Eleven electron barriers with those metals, seven of them Cr's, were then 0.77 eV off, or 0.43 without Cr on BN, which was 2.2 eV too low. Three more were stopped unfinished.", "properties": {"electron barrier": {"bar": "missed, with an error in a change of substrate of 0.63 eV, against a bar of 0.40 and 1.31 for predicting no change", "least_change_taken_as_resolved": "0.65 eV"}, "hole barrier": {"bar": "missed, with an error in a change of substrate of 0.80 eV, against a bar of 0.40 and 1.71 for predicting no change", "least_change_taken_as_resolved": "0.8 eV"}}, "failed": {"a barrier's change between two metals on one substrate": "an error of 0.44 eV, against a bar of 0.40 and 0.38 for predicting no change", "work of separation": "an error in a change of 1.04 J/m², against a bar of 0.45 and 0.54 for predicting no change"}}, "known_limit": "Against measurements of liquid metals on crystals with a gap, this method's works of separation did worse than predicting no change. They are those of ideal, clean faces, and can be many times the measured ones, above all on diamond, SiC and nitrides. Our DFT code often warns that a k-mesh, which is shifted off Γ, lacks the crystal's symmetry. For 107 bulk crystals with that warning, the HSE06 gaps were within 0.1 eV of VASP's. Its effect on the slabs is untested.", "warnings": ["Nothing tests how far the two crystals would react in time, or whether this interface could be grown. Other faces, endings or oxygen contents can give very different values."], "caution": "Some of these results are doubtful; see the notes after them.", "substrate": {"formula": "Ba2PbO4", "space_group": "I4/mmm", "lattice_lengths_A": [4.31, 4.31, 13.245], "face": "(112)", "cells_in_the_ending": 1, "outer_planes_before_relaxing": "O, BaO at 0.5 Å, Pb at 1.4 Å, BaO at 2.2 Å (the cut goes through a plane of O₂, and leaves it partly filled, with O)", "on_the_relaxed_bare_face": "each element's outermost atom lies at a depth of 0.0 Å for O, 0.3 Å for Ba and 0.9 Å for Pb", "hse06_gap_eV": 2.41, "r2scan_rvv10_gap_without_spin_orbit_coupling_eV": 1.74, "spin_orbit_coupling_included": true, "bare_ionisation_energy_eV": 6.02, "bare_electron_affinity_eV": 3.61}, "film": {"formula": "Fe3Al2Si4", "space_group": "Cmcm", "lattice_lengths_A": [3.621, 12.104, 9.961], "face": "(001)", "cells_in_the_ending": 1, "outer_planes_before_relaxing": "Si₂, FeAl at 1.3 Å, FeSi₂ at 2.6 Å", "on_the_relaxed_bare_face": "each element's outermost atom lies at a depth of 0.0 Å for Si, 0.9 Å for Al and 1.2 Å for Fe", "note": "The lattice lengths are the unstrained crystal's, and the bare levels the strained film's.", "bare_work_function_eV": 4.6}, "fit": "4 cells of Fe₃Al₂Si₄(001) on 2 of Ba₂PbO₄(112), with [100] along [11-1], in 88.9 Å² and 206 atoms; the film is strained by +0.7% and +0.7% in the plane and −0.2% along its normal", "values": {"electron_barrier_eV": -0.16, "hole_barrier_eV": 2.57, "work_of_separation_J_per_m2": 3.03, "shortest_distance_across_A": 1.61, "interface_dipole_eV": 1.15}, "standard_errors": {"electron_barrier_eV": 0.2, "hole_barrier_eV": 0.2, "interface_dipole_eV": 0.2}, "definitions": {"electron_barrier_eV": "The substrate's conduction edge less the Fermi level.", "hole_barrier_eV": "The Fermi level less the substrate's valence edge.", "work_of_separation_J_per_m2": "The energy to part the interface into two relaxed slabs, with the film still strained.", "shortest_distance_across_A": "The shortest distance between an atom of the substrate and one of the film.", "interface_dipole_eV": "How far joining raises the film's levels against the substrate's, from where a common vacuum level puts them.", "standard_errors": "Rough allowances for tied endings, a field in a slab, charge in r²SCAN's bands or a semimetal's gap on the k-mesh. They aren't statistical, and leave out the method's own error."}, "search": ["the learned potential PET-MAD, with D3's dispersion, relaxed 96 placings of 3 pairs of endings, and has a work of separation of 3.18 J/m² for this one", "Ba₂PbO₄ ends, before relaxing and in one cell of its face, in O, BaO at 0.5 Å, Pb at 1.4 Å, BaO at 2.2 Å (the cut goes through a plane of O₂, and leaves it partly filled, with O)", "Fe₃Al₂Si₄ ends, before relaxing and in one cell of its face, in Si₂, FeAl at 1.3 Å, FeSi₂ at 2.6 Å"], "other_endings": ["in the same DFT with Fe₃Al₂Si₄ ending in FeAl, FeSi₂ at 1.4 Å, FeAl at 2.7 Å, which ranks 0.32 J/m² behind: electron barrier −0.07 eV, hole barrier 2.48 eV, dipole +0.52 eV and work of separation 2.66 J/m², with a bare work function of 4.06 eV for Fe₃Al₂Si₄ and Al–O nearest across (its joined cell's furthest atom, of O, moved 2.49 Å; less sure, for charge in r²SCAN's own bands, a negative barrier, a rearranged joined cell and the start of a reaction or of mixing)", "in the same DFT with Fe₃Al₂Si₄ ending in Si, FeAl at 1.0 Å, FeSi₂ at 2.4 Å (the cut goes through a plane of Si₂, and leaves it partly filled, with Si), which ranks 0.38 J/m² behind: electron barrier −0.23 eV, hole barrier 2.64 eV, dipole +1.84 eV and work of separation 2.71 J/m², with a bare work function of 5.23 eV for Fe₃Al₂Si₄ and Si–O nearest across (its joined cell's furthest atom, of O, moved 1.98 Å; less sure, for charge in r²SCAN's own bands, a negative barrier, a rearranged joined cell and the start of a reaction or of mixing)"], "bonding": "shortest distance across 1.61 Å (Si–O, the film's atom first); contacts within 1.17 times their covalent radii and 0.7 Å of both atoms' shortest: Si–O 4.5 per nm² at 1.61–1.69 Å, Al–O 2.3 per nm² at 1.81–1.84 Å, Si–Ba 2.3 per nm² at 3.29–3.53 Å, Al–Ba 2.3 per nm² at 3.50–3.62 Å", "structure": {"cell_A": [[0.0, 7.29, 0.0], [-12.191, 0.0, 0.0], [0.0, 0.0, 48.0]], "symbols": "O O Ba Pb Ba O O O O Ba Pb Ba O O O O Ba Pb Ba O O O O Ba Pb Ba O O O O Ba Pb Ba O O O O Ba Pb Ba O O O O Ba Pb Ba O O O O Ba Pb Ba O O O O Ba Pb Ba O O O O Ba Pb Ba O O O O Ba Pb Ba O O O O Ba Pb Ba O O O O Ba Pb Ba O O O O Ba Pb Ba O O Al Fe Fe Si Si Fe Al Si Si Al Fe Fe Si Si Fe Al Si Si Al Fe Fe Si Si Fe Al Si Si Al Fe Fe Si Si Fe Al Si Si Al Fe Fe Si Si Fe Al Si Si Al Fe Fe Si Si Fe Al Si Si Al Fe Fe Si Si Fe Al Si Si Al Fe Fe Si Si Fe Al Si Si Al Fe Fe Si Si Fe Al Si Si Al Fe Fe Si Si Fe Al Si Si Al Fe Fe Si Si Fe Al Si Si Al Fe Fe Si Si Fe Al Si Si", "substrate_atoms": 98, "positions_from_the_learned_potential_A": [[-2.19, 0.86, 6.93], [-5.79, 6.03, 6.94], [-3.2, 5.89, 7.19], [-0.27, 0.52, 7.77], [-3.16, 2.06, 8.94], [-12.05, 2.34, 8.72], [-4.5, 7.07, 9.22], [-1.35, 6.99, 9.45], [-3.05, 4.48, 9.68], [-12.16, 4.71, 9.78], [-3.04, 6.4, 10.68], [-6.08, 0.81, 11.52], [-3.05, 1.07, 11.6], [-1.52, 5.73, 12.07], [-4.57, 5.73, 12.07], [-6.1, 3.13, 12.55], [-3.05, 3.36, 12.66], [-0.0, 5.1, 13.46], [-3.05, 6.84, 14.26], [-0.0, 7.06, 14.36], [-4.57, 4.46, 14.84], [-1.52, 4.46, 14.84], [-3.05, 1.86, 15.32], [-0.0, 2.08, 15.42], [-3.05, 3.82, 16.23], [-6.1, 5.56, 17.03], [-3.05, 5.79, 17.13], [-1.52, 3.19, 17.61], [-4.57, 3.19, 17.61], [-6.1, 0.59, 18.09], [-3.05, 0.81, 18.19], [-0.0, 2.55, 18.99], [-3.05, 4.29, 19.8], [-0.0, 4.51, 19.9], [-4.58, 1.89, 20.45], [-1.53, 1.9, 20.41], [-3.05, 6.58, 21.08], [-0.01, 6.84, 20.91], [-3.04, 1.32, 21.85], [-6.1, 3.05, 22.57], [-2.98, 3.37, 22.64], [-1.51, 0.8, 23.38], [-4.55, 0.86, 23.47], [-5.74, 5.42, 23.31], [-3.03, 5.7, 23.65], [-6.07, 7.05, 24.68], [-3.16, 2.37, 25.13], [-1.35, 4.3, 25.68], [-2.2, 0.28, 26.37], [-8.28, 0.86, 6.93], [-11.88, 6.03, 6.94], [-9.3, 5.89, 7.19], [-6.36, 0.52, 7.77], [-9.26, 2.06, 8.94], [-5.95, 2.34, 8.72], [-10.59, 7.07, 9.22], [-7.45, 6.99, 9.45], [-9.15, 4.48, 9.68], [-6.06, 4.71, 9.78], [-9.14, 6.4, 10.68], [-12.17, 0.81, 11.52], [-9.15, 1.07, 11.6], [-7.62, 5.73, 12.07], [-10.67, 5.73, 12.07], [-12.19, 3.13, 12.55], [-9.14, 3.36, 12.66], [-6.1, 5.1, 13.46], [-9.14, 6.84, 14.26], [-6.1, 7.06, 14.36], [-10.67, 4.46, 14.84], [-7.62, 4.46, 14.84], [-9.14, 1.86, 15.32], [-6.1, 2.08, 15.42], [-9.14, 3.82, 16.23], [-12.19, 5.56, 17.03], [-9.14, 5.79, 17.13], [-7.62, 3.19, 17.61], [-10.67, 3.19, 17.61], [-12.19, 0.59, 18.09], [-9.14, 0.81, 18.19], [-6.1, 2.55, 18.99], [-9.14, 4.29, 19.8], [-6.1, 4.51, 19.9], [-10.66, 1.94, 20.46], [-7.62, 1.87, 20.42], [-9.21, 6.56, 21.03], [-6.04, 6.81, 20.98], [-9.13, 1.3, 21.81], [-0.04, 3.1, 22.49], [-9.0, 3.31, 22.71], [-7.66, 0.59, 23.34], [-10.63, 0.91, 23.41], [-11.82, 5.48, 23.17], [-9.19, 5.65, 23.48], [-12.13, 7.07, 24.6], [-9.06, 2.07, 25.07], [-4.03, 5.23, 26.62], [-6.61, 2.67, 25.45], [-9.54, 4.32, 41.07], [-1.01, 2.5, 40.84], [-10.63, 2.5, 39.71], [-11.94, 4.33, 40.07], [-2.17, 4.33, 39.81], [-0.92, 2.5, 38.5], [-9.54, 4.33, 38.35], [-11.05, 2.5, 37.43], [-0.56, 4.32, 37.17], [-2.04, 2.49, 36.21], [-10.67, 4.33, 36.05], [-0.96, 4.32, 34.81], [-11.78, 2.51, 34.81], [-9.4, 2.49, 34.82], [-10.67, 4.33, 33.58], [-2.04, 2.49, 33.42], [-0.55, 4.32, 32.48], [-11.05, 2.5, 32.23], [-9.55, 4.29, 31.26], [-0.91, 2.48, 31.11], [-10.63, 2.51, 29.87], [-11.96, 4.32, 29.94], [-2.19, 4.44, 29.78], [-0.88, 2.55, 28.68], [-9.44, 4.37, 28.35], [-11.11, 2.5, 27.56], [-0.89, 4.32, 27.21], [-3.44, 2.5, 41.07], [-7.1, 0.68, 40.84], [-4.53, 0.68, 39.71], [-5.85, 2.5, 40.07], [-8.27, 2.5, 39.81], [-7.02, 0.68, 38.5], [-3.44, 2.51, 38.35], [-4.96, 0.68, 37.43], [-6.66, 2.5, 37.17], [-8.13, 0.67, 36.21], [-4.57, 2.51, 36.05], [-7.06, 2.49, 34.81], [-5.68, 0.69, 34.81], [-3.31, 0.67, 34.82], [-4.57, 2.51, 33.58], [-8.14, 0.67, 33.42], [-6.65, 2.5, 32.48], [-4.94, 0.68, 32.2], [-3.42, 2.52, 31.27], [-7.01, 0.67, 31.09], [-4.5, 0.67, 29.86], [-5.85, 2.5, 29.98], [-8.27, 2.54, 29.83], [-6.98, 0.86, 28.62], [-3.35, 2.49, 28.57], [-5.01, 0.76, 27.58], [-6.46, 2.64, 27.05], [-9.54, 0.68, 41.07], [-1.01, 6.15, 40.84], [-10.63, 6.15, 39.71], [-11.94, 0.68, 40.07], [-2.17, 0.68, 39.81], [-0.92, 6.15, 38.5], [-9.54, 0.68, 38.35], [-11.05, 6.15, 37.43], [-0.56, 0.68, 37.17], [-2.04, 6.14, 36.21], [-10.67, 0.68, 36.05], [-0.96, 0.67, 34.81], [-11.78, 6.16, 34.81], [-9.4, 6.13, 34.82], [-10.67, 0.69, 33.58], [-2.04, 6.14, 33.42], [-0.55, 0.67, 32.49], [-11.02, 6.15, 32.22], [-9.54, 0.72, 31.25], [-0.91, 6.15, 31.11], [-10.59, 6.14, 29.9], [-11.94, 0.67, 29.89], [-2.15, 0.6, 29.9], [-0.8, 6.08, 28.68], [-9.47, 0.66, 28.39], [-11.05, 6.14, 27.5], [-0.98, 0.68, 27.49], [-3.44, 6.15, 41.07], [-7.1, 4.33, 40.84], [-4.53, 4.33, 39.71], [-5.85, 6.15, 40.07], [-8.27, 6.15, 39.81], [-7.02, 4.32, 38.5], [-3.44, 6.15, 38.35], [-4.96, 4.33, 37.43], [-6.66, 6.15, 37.17], [-8.13, 4.31, 36.21], [-4.57, 6.15, 36.05], [-7.06, 6.14, 34.81], [-5.68, 4.33, 34.81], [-3.31, 4.31, 34.82], [-4.57, 6.15, 33.58], [-8.14, 4.31, 33.42], [-6.63, 6.15, 32.48], [-4.95, 4.33, 32.22], [-3.47, 6.13, 31.23], [-7.02, 4.34, 31.09], [-4.54, 4.32, 29.92], [-5.86, 6.16, 29.7], [-8.25, 6.15, 30.05], [-6.93, 4.3, 28.61], [-2.99, 6.4, 27.53], [-4.85, 4.3, 27.72], [-7.34, 6.22, 27.54]], "relaxed_positions_A": [[-2.19, 0.86, 6.93], [-5.79, 6.03, 6.94], [-3.2, 5.89, 7.19], [-0.27, 0.52, 7.77], [-3.16, 2.06, 8.94], [-12.05, 2.34, 8.72], [-4.5, 7.07, 9.22], [-1.35, 6.99, 9.45], [-3.05, 4.48, 9.68], [-12.16, 4.71, 9.78], [-3.04, 6.4, 10.68], [-6.08, 0.81, 11.52], [-3.05, 1.07, 11.6], [-1.52, 5.73, 12.07], [-4.57, 5.73, 12.07], [-6.1, 3.13, 12.55], [-3.05, 3.36, 12.66], [0.0, 5.1, 13.46], [-3.05, 6.84, 14.26], [0.0, 7.06, 14.36], [-4.57, 4.46, 14.84], [-1.52, 4.46, 14.84], [-3.05, 1.86, 15.32], [0.0, 2.08, 15.42], [-3.05, 3.82, 16.23], [-6.1, 5.56, 17.03], [-3.05, 5.79, 17.13], [-1.52, 3.19, 17.61], [-4.57, 3.19, 17.61], [-6.1, 0.59, 18.09], [-3.05, 0.81, 18.19], [0.0, 2.55, 18.99], [-3.05, 4.29, 19.8], [0.0, 4.51, 19.9], [-4.56, 1.9, 20.4], [-1.53, 1.9, 20.37], [-3.04, 6.59, 20.99], [0.01, 6.85, 20.93], [-3.03, 1.32, 21.82], [-6.1, 3.05, 22.57], [-2.94, 3.39, 22.59], [-1.49, 0.78, 23.3], [-4.54, 0.88, 23.37], [-5.69, 5.41, 23.28], [-3.02, 5.71, 23.61], [-6.05, 7.04, 24.68], [-3.21, 2.4, 25.1], [-1.39, 4.35, 25.62], [-2.19, 0.28, 26.25], [-8.28, 0.86, 6.93], [-11.88, 6.03, 6.94], [-9.3, 5.89, 7.19], [-6.36, 0.52, 7.77], [-9.26, 2.06, 8.94], [-5.95, 2.34, 8.72], [-10.59, 7.07, 9.22], [-7.45, 6.99, 9.45], [-9.15, 4.48, 9.68], [-6.06, 4.71, 9.78], [-9.14, 6.4, 10.68], [-12.17, 0.81, 11.52], [-9.15, 1.07, 11.6], [-7.62, 5.73, 12.07], [-10.67, 5.73, 12.07], [-12.19, 3.13, 12.55], [-9.14, 3.36, 12.66], [-6.1, 5.1, 13.46], [-9.14, 6.84, 14.26], [-6.1, 7.06, 14.36], [-10.67, 4.46, 14.84], [-7.62, 4.46, 14.84], [-9.14, 1.86, 15.32], [-6.1, 2.08, 15.42], [-9.14, 3.82, 16.23], [-12.19, 5.56, 17.03], [-9.14, 5.79, 17.13], [-7.62, 3.19, 17.61], [-10.67, 3.19, 17.61], [-12.19, 0.59, 18.09], [-9.14, 0.81, 18.19], [-6.1, 2.55, 18.99], [-9.14, 4.29, 19.8], [-6.1, 4.51, 19.9], [-10.65, 1.95, 20.42], [-7.63, 1.86, 20.37], [-9.22, 6.57, 20.97], [-6.02, 6.82, 21.02], [-9.12, 1.29, 21.78], [-0.04, 3.1, 22.51], [-8.95, 3.3, 22.67], [-7.63, 0.55, 23.25], [-10.61, 0.92, 23.33], [-11.79, 5.48, 23.14], [-9.18, 5.62, 23.5], [-12.12, 7.08, 24.57], [-9.01, 1.97, 25.07], [-4.05, 5.09, 26.52], [-6.57, 2.62, 25.46], [-9.6, 4.36, 41.07], [-1.06, 2.53, 40.84], [-10.68, 2.53, 39.71], [-12.0, 4.36, 40.08], [-2.23, 4.36, 39.82], [-0.98, 2.53, 38.51], [-9.59, 4.36, 38.35], [-11.11, 2.53, 37.44], [-0.62, 4.35, 37.17], [-2.1, 2.52, 36.21], [-10.73, 4.36, 36.05], [-1.02, 4.35, 34.82], [-11.83, 2.54, 34.81], [-9.46, 2.52, 34.82], [-10.72, 4.36, 33.58], [-2.1, 2.52, 33.43], [-0.6, 4.35, 32.46], [-11.11, 2.53, 32.22], [-9.6, 4.32, 31.24], [-0.96, 2.51, 31.07], [-10.7, 2.53, 29.83], [-12.03, 4.35, 29.87], [-2.24, 4.46, 29.76], [-0.93, 2.58, 28.6], [-9.5, 4.37, 28.35], [-11.17, 2.51, 27.48], [-0.98, 4.34, 27.18], [-3.5, 2.53, 41.07], [-7.16, 0.71, 40.84], [-4.59, 0.71, 39.71], [-5.9, 2.53, 40.08], [-8.32, 2.53, 39.82], [-7.07, 0.71, 38.51], [-3.5, 2.54, 38.35], [-5.02, 0.71, 37.44], [-6.71, 2.53, 37.17], [-8.19, 0.7, 36.21], [-4.63, 2.54, 36.05], [-7.11, 2.52, 34.82], [-5.74, 0.72, 34.81], [-3.36, 0.7, 34.82], [-4.63, 2.54, 33.58], [-8.2, 0.7, 33.43], [-6.7, 2.53, 32.47], [-4.99, 0.72, 32.23], [-3.48, 2.56, 31.29], [-7.07, 0.7, 31.08], [-4.59, 0.76, 29.93], [-5.94, 2.54, 29.94], [-8.31, 2.55, 29.79], [-7.01, 0.81, 28.6], [-3.41, 2.5, 28.59], [-4.98, 0.69, 27.64], [-6.5, 2.57, 27.08], [-9.6, 0.71, 41.07], [-1.06, 6.18, 40.84], [-10.68, 6.18, 39.71], [-12.0, 0.71, 40.08], [-2.23, 0.71, 39.82], [-0.98, 6.18, 38.51], [-9.59, 0.71, 38.35], [-11.11, 6.18, 37.44], [-0.62, 0.71, 37.17], [-2.1, 6.17, 36.21], [-10.73, 0.71, 36.05], [-1.02, 0.7, 34.82], [-11.83, 6.19, 34.81], [-9.46, 6.16, 34.82], [-10.72, 0.72, 33.58], [-2.1, 6.17, 33.43], [-0.59, 0.7, 32.47], [-11.07, 6.18, 32.22], [-9.6, 0.74, 31.25], [-0.95, 6.18, 31.07], [-10.67, 6.16, 29.86], [-12.01, 0.7, 29.84], [-2.23, 0.64, 29.93], [-0.87, 6.11, 28.61], [-9.52, 0.68, 28.42], [-11.09, 6.18, 27.48], [-1.13, 0.7, 27.5], [-3.5, 6.18, 41.07], [-7.16, 4.36, 40.84], [-4.59, 4.36, 39.71], [-5.9, 6.18, 40.08], [-8.32, 6.18, 39.82], [-7.07, 4.36, 38.51], [-3.5, 6.18, 38.35], [-5.02, 4.36, 37.44], [-6.71, 6.18, 37.17], [-8.19, 4.34, 36.21], [-4.63, 6.18, 36.05], [-7.11, 6.17, 34.82], [-5.74, 4.36, 34.81], [-3.36, 4.34, 34.82], [-4.63, 6.18, 33.58], [-8.2, 4.34, 33.43], [-6.68, 6.18, 32.47], [-5.01, 4.36, 32.23], [-3.54, 6.16, 31.21], [-7.06, 4.37, 31.07], [-4.59, 4.33, 29.89], [-5.87, 6.2, 29.68], [-8.28, 6.18, 29.99], [-6.99, 4.35, 28.58], [-3.03, 6.34, 27.34], [-4.96, 4.34, 27.69], [-7.44, 6.23, 27.4]], "largest_force_eV_per_A": 0.092}, "notes_on_the_results": {"warnings": ["Ba₂PbO₄'s bare levels, and so the dipole, are those of its partly filled plane, and may be far from a real surface's. So may the line-up, where the crystals hardly bond.", "The Fermi level has reached r²SCAN's own conduction band, whose carriers hold it back, so the barriers are less sure. The edges are read just behind the relaxed atoms.", "A negative barrier's size isn't reliable, since the edges were corrected after the charge had settled, and the k-mesh misses the band's extremum. It means that there is little or no barrier, and that the other is about the gap.", "The joined cell has rearranged, moving an atom of O in Ba₂PbO₄ by 3.9 Å and an atom of Al in Fe₃Al₂Si₄ by 1.2 Å, and another search could end elsewhere.", "The crystals have begun to react or mix, and the values include that. These atoms have lost at least half of their shortest bonds to their own crystal, and are bonded to the other: 4 O of Ba₂PbO₄ (from Pb to Si)."]}, "run_times": ["structure search with the learned potential PET-MAD and D3 (206 atoms): 1,096 s on 16 vCPUs (AMD EPYC).", "r²SCAN+rVV10 potentials and edges of a bulk crystal in our DFT code (7 atoms): 9 s on 16 vCPUs (Intel Xeon).", "HSE06 band edges of a bulk crystal in our DFT code (7 atoms): 12 s on 16 vCPUs (Intel Xeon).", "r²SCAN+rVV10 relaxation of a slab in our DFT code, 7 runs (98 to 206 atoms): 91 to 1,388 s each on 16 vCPUs (Intel Xeon).", "r²SCAN+rVV10 single point of a slab in our DFT code, 3 runs (206 atoms): 309 to 405 s each on 60 vCPUs (Intel Xeon).", "r²SCAN+rVV10 single point of a slab in our DFT code, 4 runs (98 to 108 atoms): 209 to 584 s each on 16 vCPUs (Intel Xeon)."]}